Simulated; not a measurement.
{"formula": "Ca7TaSi2N9", "space_group": "P2_1/m", "property": "orbital make-up of the electronic states", "method": {"name": "r²SCAN, with Löwdin's projections of the states", "program": "our DFT code", "known_error": "In our tests on 61 crystals, our DFT code and VASP agreed within 0.05 eV on a centre and 1 point on a share nine times in ten, but another choice of orbitals often changes a share by 10 to 60% of itself, and typically moves a centre by 0.1 eV, or by 0.3 for an early metal's d and 0.7 for a metal's p."}, "notes": ["Our DFT code projects the states on free atoms' orbitals, made orthogonal by Löwdin's method, and our own script averages over energy, so counts and shares are approximate.", "A shell's centre is the mean energy of the middle 80% of its filled states, over all its element's atoms, and its marks are the means around their 10% and 90% points. Its count includes its share of the bonds, so a formally empty shell has one too.", "What a shell has below the lowest energy that is counted, as in the 2s bands of N, O and F, is left out, so its count can be short.", "Energies are from the valence-band top, and states are counted down to −12 eV. A shell may have gaps between its marks, so its centre is a mean and needn't be a level. Weight in a distant band can pull a mark far out, and the centre too.", "The shares of the highest filled and the lowest empty state are means over any states that are degenerate with them. Those within 0.3 eV can differ, since a flatter band nearby can outweigh that state.", "The rest of the states lies in shells that aren't named, such as most elements' outer s, or in no orbital, as between the atoms. Most metals' empty p shells aren't projected on, so their neighbours' counts and shares take in part of that weight.", "The empty d shell of Ca is projected on for the shares, and not for the counts.", "The d shell of Ca is wide enough to take in part of the neighbours' states, so its weight in the filled states can be too high.", "These states are calculated without spin–orbit coupling, which would split Ta 5d.", "The remaining notes are on the crystal's structure and ground state.", "The gap in r²SCAN is typically 20 to 30% too narrow, by our tests."], "values": {"filled_shells": {"Ta 5d": {"electrons_per_atom": 2.9, "centre_eV": -2.73, "lower_mark_eV": -3.9, "upper_mark_eV": -1.6}, "Si 3p": {"electrons_per_atom": 1.1, "centre_eV": -3.95, "lower_mark_eV": -4.8, "upper_mark_eV": -2.3}, "N 2p": {"electrons_per_atom": 4.6, "centre_eV": -1.99, "lower_mark_eV": -4.4, "upper_mark_eV": -0.6}}, "shares_within_0.3_eV_of_the_valence_band_top_percent": {"N 2p": 88, "Ca 3d": 9, "the rest": 3}, "shares_within_0.3_eV_of_the_conduction_band_bottom_percent": {"Ca 3d": 65, "Ta 5d": 17, "N 2p": 10, "Si 3p": 2, "the rest": 7}, "shares_of_the_highest_filled_state_percent": {"N 2p": 92, "Ca 3d": 5, "the rest": 3}, "shares_of_the_lowest_empty_state_percent": {"Ca 3d": 66, "Ta 5d": 16, "N 2p": 8, "Si 3p": 2, "the rest": 8}}, "structure": {"cell": {"a": 6.024, "b": 9.882, "c": 8.957, "beta": 91.92}, "sites": [["Ca", "2e", 0.091, 0.25, 0.1994], ["Ca", "4f", 0.0683, 0.5775, 0.1694], ["Ca", "4f", 0.2481, 0.0784, 0.505], ["Ca", "4f", 0.4318, 0.5569, 0.8339], ["Ta", "2e", 0.7202, 0.25, 0.4395], ["Si", "2e", 0.3235, 0.25, 0.9378], ["Si", "2e", 0.5415, 0.25, 0.7225], ["N", "2e", 0.2474, 0.25, 0.7407], ["N", "2e", 0.443, 0.25, 0.3331], ["N", "2e", 0.6198, 0.25, 0.9157], ["N", "4f", 0.1158, 0.5987, 0.6572], ["N", "4f", 0.2325, 0.1005, 0.0178], ["N", "4f", 0.3645, 0.6109, 0.371]], "relaxed_in": "r²SCAN", "starting_structure": "a guess, made by putting other elements into another crystal's structure, and relaxing or resizing it with learned potentials"}, "ground_state": {"method": "r²SCAN", "program": "our DFT code", "energy_above_hull_meV_per_atom": 0, "magnetic_order": "none"}, "run_times": {"this_property": ["Our DFT code, r²SCAN single point with density of states, 2 runs (38 atoms, 36 k-points, 378-point k-mesh for the density of states): 98 s to 1.8 min each on 16 vCPUs (AMD EPYC).", "Of these, the runs added for the analysis of the shells (methods run: r²SCAN) used 26 vCPU-minutes.", "Of these, the runs added for the analysis of the band edges (methods run: r²SCAN) used 28 vCPU-minutes.", "A calculation may also rest on runs that weren't added for it."]}}